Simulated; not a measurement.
{"title": "Ordered monolayers of R–COOH (R = benzyl) on bare GaN(10-10)", "method": "Plane-wave PAW DFT in VASP 6.6.1, at 0 K with no vibrations. rev-vdW-DF2 relaxed the structures, and r²SCAN+rVV10, optB88-vdW and BEEF-vdW are single points on those. The three vdW-DFs use VASP's recommended PAW datasets at 500 eV, and r²SCAN+rVV10 harder ones at 600 eV. The single points have real-space projectors, a dipole correction and on a metal a finer mesh of k-points than the relaxations. Smearing is Gaussian, of 0.15 eV on a metal and otherwise 0.03, and energies are extrapolated to none. At each density, rigid molecules with extended chains were packed from random starts, the learned potential PET-MAD-S with D3 relaxed and varied the best of those, and DFT relaxed the lowest few. The free molecule is the lowest of up to four conformers, with its chain extended. A second search on the potential began from the lowest arrangements of the heads and their protons that it had found with ethyl tails.", "known_errors": "This kind of calculation missed our marks against measured monolayers, each of which was compared at its measured density, or else at the one with the lowest energy per molecule. For 33 layers the change of work function was off by 0.5 to 0.6 eV (69 to 87%, by the functional), mostly too negative, which is about as poor as guessing one value. Only 8 of those were measured from a clean face, and there rev-vdW-DF2 was off by 0.4 eV (56%). The tilts of 22 were off by 23° (109%), mostly too large. The thicknesses of 13 were off by 18%, and the densities of 18 by 19%, both mostly too small. The energies are unchecked. A second, harder search of 55 random layers found a packing over 0.1 eV lower for 3 of them, by up to 0.3 eV (16%). It moved their changes of work function, which depend strongly on the packing, by about 0.14 eV (12%) on average, and by up to 1.6 eV. Finer k-points moved 16 layers' energies by at most 0.02 eV (0.3% on average). The layer is a perfect crystal with at most three molecules in its cell, on a flat face. So small a cell can space the heads unevenly, which overstates a layer's crowding. A real layer has disordered chains, domains and pinholes, and may rebuild the face, as thiolates do on Cu, Ag and Au by binding adatoms. The search started from the stated form of the head, with acidic protons free to move, so another form may be lower. No barrier to forming the layer, or to its falling apart, was calculated. The energies leave out the entropy that a gas loses on binding, and any solvent, so they don't by themselves say which density forms. ", "face": {"name": "bare GaN(10-10)", "made": "The slab was cut from the bulk crystal, with 4 bilayers and a bare, relaxed back. The lowest 2 are held. It keeps the lattice constants of r²SCAN+rVV10, and was relaxed again in each layer's own cell."}, "molecule": {"formula": "C₈H₈O₂", "smiles": "OC(=O)Cc1ccccc1", "R": "benzyl"}, "equation": "R–COOH → RCOO* + H*", "notation": "* marks what is on the face, and a negative energy is downhill from the clean face and the gas. The H* is on one of the face's anions. A tilt is from the face's normal, and the thickness runs from the clean face's highest atom to each molecule's highest, both other than H, and is averaged over the cell's molecules. The change of work function is that of the vacuum level over the face, against that under the slab. It leaves out band bending.", "layers": [{"molecules_per_nm²": 4.06, "area_per_molecule_Å²": 24.7, "molecules_in_the_cell": 2, "k_points": "2×3", "energy_of_the_equation_per_molecule_eV": {"rev-vdW-DF2": -3.49, "r²SCAN+rVV10": -3.8, "optB88-vdW": -3.79, "BEEF-vdW": -3.17}, "energy_per_area_in_rev-vdW-DF2_eV_per_nm²": -14.1, "change_of_work_function_eV": {"rev-vdW-DF2": -0.81, "r²SCAN+rVV10": -0.76, "optB88-vdW": -0.79, "BEEF-vdW": -0.67}, "tilt_of_each_tail_degrees": [67, 35], "thickness_Å": 6.9, "each_molecule's_bonds_to_the_face_Å": ["O–Ga 1.96, O–Ga 1.99", "O–Ga 1.91"], "packings_relaxed_with_the_potential": 479, "DFT's_other_packings_above_it_eV_per_molecule": [0.01, 0.17]}, {"molecules_per_nm²": 3.04, "area_per_molecule_Å²": 32.9, "molecules_in_the_cell": 1, "k_points": "3×3", "energy_of_the_equation_per_molecule_eV": {"rev-vdW-DF2": -3.85, "r²SCAN+rVV10": -4.19, "optB88-vdW": -4.14, "BEEF-vdW": -3.55}, "energy_per_area_in_rev-vdW-DF2_eV_per_nm²": -11.7, "change_of_work_function_eV": {"rev-vdW-DF2": -1.18, "r²SCAN+rVV10": -1.16, "optB88-vdW": -1.17, "BEEF-vdW": -1.08}, "tilt_of_each_tail_degrees": [72], "thickness_Å": 5.9, "each_molecule's_bonds_to_the_face_Å": ["O–Ga 1.98, O–Ga 1.99"], "packings_relaxed_with_the_potential": 233, "DFT's_other_packings_above_it_eV_per_molecule": [0.06, 0.08]}, {"molecules_per_nm²": 2.43, "area_per_molecule_Å²": 41.1, "molecules_in_the_cell": 2, "k_points": "2×2", "energy_of_the_equation_per_molecule_eV": {"rev-vdW-DF2": -3.88, "r²SCAN+rVV10": -4.26, "optB88-vdW": -4.17, "BEEF-vdW": -3.48}, "energy_per_area_in_rev-vdW-DF2_eV_per_nm²": -9.4, "change_of_work_function_eV": {"rev-vdW-DF2": -1.26, "r²SCAN+rVV10": -1.25, "optB88-vdW": -1.25, "BEEF-vdW": -1.17}, "tilt_of_each_tail_degrees": [100, 73], "thickness_Å": 4.7, "each_molecule's_bonds_to_the_face_Å": ["O–Ga 1.99, O–Ga 2.01", "O–Ga 1.98, O–Ga 2.03"], "packings_relaxed_with_the_potential": 452, "DFT's_other_packings_above_it_eV_per_molecule": [0.04, 0.09]}], "between_the_densities": {"molecules_per_nm²_with_the_lowest_energy_per_molecule": {"rev-vdW-DF2": 2.43, "r²SCAN+rVV10": 2.43, "optB88-vdW": 2.43, "BEEF-vdW": 3.04}, "one_density_is_within_0.05_eV_of_the_lowest_in_every_method": false, "energy_of_each_added_molecule_eV": {"from 2.43 to 3.04 per nm²": {"rev-vdW-DF2": -3.7, "r²SCAN+rVV10": -3.9, "optB88-vdW": -4.0, "BEEF-vdW": -3.9}, "from 3.04 to 4.06 per nm²": {"rev-vdW-DF2": -2.4, "r²SCAN+rVV10": -2.6, "optB88-vdW": -2.7, "BEEF-vdW": -2.0}}, "note": "An added molecule's energy is a small difference between two layers, which magnifies their errors several times."}, "structure_of_one_layer": {"molecules_per_nm²": 4.06, "cell_Å": [[8.376, 4.547, 0.0], [-2.469, 4.547, 0.0], [0.0, 0.0, 36.0]], "atoms_Å": ["Ga 4.11 2.42 1.25 held", "N 3.26 3.99 1.00 held", "Ga 4.36 5.29 1.80 held", "N 3.43 7.00 1.88 held", "Ga 5.57 3.05 3.78 held", "N 4.65 4.75 3.73 held", "Ga 5.75 6.06 4.62 held", "N 4.81 7.78 4.65 held", "Ga 4.51 8.35 6.51", "N 6.06 5.52 6.48", "Ga -1.24 2.27 7.43", "N -2.17 3.99 7.45", "Ga -2.46 4.56 9.28", "N -0.94 1.71 9.32", "Ga 0.16 3.04 10.21", "N -0.75 4.75 10.17", "Ga 6.90 3.93 1.25 held", "N 6.05 5.51 1.00 held", "Ga -1.23 2.26 1.80 held", "N -2.16 3.97 1.88 held", "Ga -0.01 0.02 3.78 held", "N -0.94 1.72 3.73 held", "Ga 0.16 3.03 4.62 held", "N -0.77 4.75 4.65 held", "Ga -1.07 5.32 6.52", "N 0.46 2.48 6.51", "Ga 1.56 3.80 7.45", "N 0.62 5.51 7.45", "Ga 0.39 6.11 9.34", "N 1.86 3.24 9.33", "Ga 2.95 4.65 10.13", "N 2.04 6.27 10.21", "Ga 1.32 0.90 1.25 held", "N 0.46 2.48 1.00 held", "Ga 1.56 3.78 1.80 held", "N 0.64 5.49 1.88 held", "Ga 2.78 1.54 3.78 held", "N 1.86 3.24 3.73 held", "Ga 2.95 4.55 4.62 held", "N 2.02 6.26 4.65 held", "Ga 1.71 6.82 6.52", "N 3.24 3.99 6.49", "Ga 4.34 5.31 7.38", "N 3.43 7.03 7.42", "Ga 3.06 7.55 9.29", "N 4.66 4.74 9.21", "Ga 5.70 6.04 10.14", "N 4.82 7.76 10.17", "O 5.67 5.25 11.93", "C 4.69 4.62 12.51", "O 3.59 4.30 11.98", "C 4.91 4.32 13.97", "C 4.29 3.06 14.51", "C 3.83 3.03 15.84", "C 3.36 1.84 16.40", "C 3.34 0.67 15.64", "C 3.79 0.69 14.32", "C 4.25 1.88 13.75", "H 4.51 5.20 14.52", "H 6.00 4.33 14.16", "H 3.85 3.95 16.43", "H 3.00 1.83 17.43", "H 2.98 -0.27 16.08", "H 3.81 -0.22 13.71", "H 4.56 1.89 12.70", "O 0.49 2.38 11.97", "C -0.46 2.59 12.87", "O -1.47 3.28 12.63", "C -0.18 1.87 14.17", "C -1.06 2.11 15.38", "C -2.35 2.64 15.34", "C -3.11 2.78 16.50", "C -2.59 2.38 17.74", "C -1.30 1.85 17.79", "C -0.55 1.71 16.63", "H 0.88 2.05 14.43", "H -0.19 0.79 13.90", "H -2.76 2.95 14.37", "H -4.12 3.19 16.45", "H -3.19 2.49 18.64", "H -0.88 1.53 18.75", "H 0.46 1.28 16.68", "H 4.70 8.04 11.15", "H -0.94 5.02 11.15"]}, "run_times": ["rev-vdW-DF2 relaxation of a molecule in VASP, with the learned potential PET-MAD-S choosing the steps, 2 runs (18 atoms): 328 to 359 s each on 32 vCPUs (AMD EPYC).", "single points of a molecule in VASP, in rev-vdW-DF2, optB88-vdW, BEEF-vdW (18 atoms): 261 s on 32 vCPUs (Intel Xeon).", "single points of a molecule in VASP, in r²SCAN+rVV10 (18 atoms): 386 s on 32 vCPUs (AMD EPYC).", "search over packings with the learned potential PET-MAD-S and D3, 12 runs (70 to 116 atoms): 603 to 1,302 s each on 32 vCPUs (AMD EPYC, Intel Xeon).", "rev-vdW-DF2 relaxation in VASP, with the learned potential PET-MAD-S choosing the steps, 9 runs (80 to 116 atoms): 405 to 1,061 s each on 32 vCPUs (AMD EPYC, Intel Xeon).", "rev-vdW-DF2 relaxation in VASP, with the learned potential PET-MAD-S choosing the steps, 9 runs (32 to 50 atoms): 377 to 654 s each on 16 vCPUs (AMD EPYC, Intel Xeon).", "single points in VASP, in rev-vdW-DF2, optB88-vdW, BEEF-vdW, 3 runs (80 to 116 atoms): 700 to 2,045 s each on 32 vCPUs (AMD EPYC).", "single points in VASP, in r²SCAN+rVV10, 6 runs (32 to 116 atoms): 1,064 to 5,015 s each on 32 vCPUs (AMD EPYC).", "single points in VASP, in rev-vdW-DF2, with spin, 2 runs (84 to 116 atoms): 408 to 1,186 s each on 32 vCPUs (AMD EPYC, Intel Xeon).", "single points in VASP, in rev-vdW-DF2, optB88-vdW, BEEF-vdW, 3 runs (32 to 50 atoms): 599 to 935 s each on 16 vCPUs (AMD EPYC, Intel Xeon).", "search over packings with the learned potential PET-MAD-S and D3, 6 runs (43 to 50 atoms): 148 to 412 s each on 16 vCPUs (AMD EPYC, Intel Xeon).", "single points in VASP, in rev-vdW-DF2, with spin (50 atoms): 540 s on 16 vCPUs (Intel Xeon)."]}